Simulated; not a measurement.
{"formula": "SnTa3(PO4)6", "space_group": "R3", "property": "orbital make-up of the electronic states", "method": {"name": "r²SCAN, with Löwdin's projections of the states", "program": "our DFT code", "known_error": "In our tests on 61 crystals, our DFT code and VASP agreed within 0.05 eV on a centre and 1 point on a share nine times in ten, but another choice of orbitals often changes a share by 10 to 60% of itself, and typically moves a centre by 0.1 eV, or by 0.3 for an early metal's d and 0.7 for a metal's p."}, "notes": ["Our DFT code projects the states on free atoms' orbitals, made orthogonal by Löwdin's method, and our own script averages over energy, so counts and shares are approximate.", "A shell's centre is the mean energy of the middle 80% of its filled states, over all its element's atoms, and its marks are the means around their 10% and 90% points. Its count includes its share of the bonds, so a formally empty shell has one too.", "Energies are from the valence-band top, and states are counted down to −12 eV, or −17 for Sn 5s. A shell may have gaps between its marks, so its centre is a mean and needn't be a level. Weight in a distant band can pull a mark far out, and the centre too.", "The shares of the highest filled and the lowest empty state are means over any states that are degenerate with them. Those within 0.3 eV can differ, since a flatter band nearby can outweigh that state.", "The rest of the states lies in shells that aren't named, such as most elements' outer s, or in no orbital, as between the atoms. Most metals' empty p shells aren't projected on, so their neighbours' counts and shares take in part of that weight.", "These states are calculated without spin–orbit coupling, which would split Sn 5p and Ta 5d.", "The remaining notes are on the crystal's structure and ground state.", "The magnetic orders were compared without spin–orbit coupling, which is strong on Ta, and can change which is lowest.", "r²SCAN can choose the wrong magnetic order, or give one to a crystal that really has none."], "caution": "Some of these results are doubtful; see the notes after them.", "values": {"filled_shells": {"Sn 5s": {"electrons_per_atom": 0.6, "centre_eV": -12.8, "lower_mark_eV": -13.9, "upper_mark_eV": -9.0}, "Sn 5p": {"electrons_per_atom": 0.8, "centre_eV": -9.55, "lower_mark_eV": -10.8, "upper_mark_eV": -6.4}, "Ta 5d": {"electrons_per_atom": 2.2, "centre_eV": -7.76, "lower_mark_eV": -10.9, "upper_mark_eV": -2.2}, "P 3p": {"electrons_per_atom": 1.0, "centre_eV": -9.43, "lower_mark_eV": -11.1, "upper_mark_eV": -6.5}, "O 2p": {"electrons_per_atom": 4.7, "centre_eV": -6.94, "lower_mark_eV": -10.2, "upper_mark_eV": -4.8}}, "shares_within_0.3_eV_of_the_valence_band_top_percent": {"Ta 5d": 73, "O 2p": 16, "P 3p": 5, "the rest": 6}, "shares_within_0.3_eV_of_the_conduction_band_bottom_percent": {"Ta 5d": 71, "O 2p": 17, "P 3p": 6, "the rest": 6}, "shares_of_the_highest_filled_state_percent": {"Ta 5d": 73, "O 2p": 17, "P 3p": 4, "the rest": 5}, "shares_of_the_lowest_empty_state_percent": {"Ta 5d": 69, "O 2p": 14, "P 3p": 7, "Sn 5s": 2, "the rest": 8}, "other_spins_edge_below_the_valence_band_top_eV": 4.42, "other_spins_edge_above_the_conduction_band_bottom_eV": 0.1, "top_and_bottom_have_opposite_spins": false}, "structure": {"cell": {"a": 8.702, "c": 22.167}, "sites": [["Sn", "3a", 0, 0, -0.0007], ["Ta", "3a", 0, 0, 0.2152], ["Ta", "3a", 0, 0, 0.4995], ["Ta", "3a", 0, 0, 0.7137], ["P", "9b", 0.0016, 0.2872, 0.6076], ["P", "9b", 0.005, 0.7203, 0.1052], ["O", "9b", 0.0098, 0.1889, 0.5512], ["O", "9b", 0.0098, 0.1899, 0.2649], ["O", "9b", 0.0474, 0.8342, 0.7628], ["O", "9b", 0.0597, 0.8439, 0.0511], ["O", "9b", 0.1547, 0.6788, 0.1163], ["O", "9b", 0.1586, 0.6807, 0.8287], ["O", "9b", 0.1629, 0.4559, 0.3299], ["O", "9b", 0.1767, 0.4593, 0.6121]], "relaxed_in": "r²SCAN", "starting_structure": "a guess, made by putting other elements into another crystal's structure, and relaxing or resizing it with learned potentials"}, "ground_state": {"method": "r²SCAN", "program": "our DFT code", "energy_above_hull_meV_per_atom": 3, "magnetic_order": "ferromagnetic", "kind_of_order_is_decided_in_this_method": false}, "notes_on_the_results": {"notes": ["What a shell has below the lowest energy that is counted, as in the 2s bands of N, O and F, is left out, so its count can be short. That limit may run through a band here, so the marks and centres of Sn 5p, P 3p and O 2p may depend on it.", "The remaining notes are on the crystal's structure and ground state.", "The magnetic order is undecided, since the lowest states are too close to rank with confidence.", "Without a U, the gap in r²SCAN of a compound with moments on an open d shell can be several times too narrow."]}, "run_times": {"this_property": ["Our DFT code, r²SCAN single point with density of states (34 atoms, 4×4×4 k-mesh, 8×8×8 k-mesh for the density of states, spin-polarised): 4.1 min on 16 vCPUs (AMD EPYC)."]}}